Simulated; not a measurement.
{"formula": "La3PdN", "space_group": "Pnma", "property": "orbital make-up of the electronic states", "method": {"name": "r²SCAN, with Löwdin's projections of the states", "program": "our DFT code", "known_error": "In our tests on 61 crystals, our DFT code and VASP agreed within 0.05 eV on a centre and 1 point on a share nine times in ten, but another choice of orbitals often changes a share by 10 to 60% of itself, and typically moves a centre by 0.1 eV, or by 0.3 for an early metal's d and 0.7 for a metal's p."}, "notes": ["Our DFT code projects the states on free atoms' orbitals, made orthogonal by Löwdin's method, and our own script averages over energy, so counts and shares are approximate.", "A shell's centre is the mean energy of the middle 80% of its filled states, over all its element's atoms, and its marks are the means around their 10% and 90% points. Its count includes its share of the bonds, so a formally empty shell has one too.", "What a shell has below the lowest energy that is counted, as in the 2s bands of N, O and F, is left out, so its count can be short.", "Energies are from the Fermi level, and states are counted down to −12 eV. A shell may have gaps between its marks, so its centre is a mean and needn't be a level. Weight in a distant band can pull a mark far out, and the centre too.", "Densities of states are of both spins, and are converged to about 5%, except beside narrow peaks and in dips. Those at the Fermi level are averaged over about 0.1 eV, so beside a steep edge they take in its tail.", "The rest of the states lies in shells that aren't named, such as most elements' outer s, or in no orbital, as between the atoms. Most metals' empty p shells aren't projected on, so their neighbours' counts and shares take in part of that weight.", "The d shell of La is wide enough to take in part of the neighbours' states, so its weight in the filled states and at the Fermi level can be too high.", "The f shell of La is empty in the free atom, so its count is mixed in from other states, and its weight in the filled states and at the Fermi level depends much on the projection."], "structure": {"cell": {"a": 7.189, "b": 10.041, "c": 6.906}, "sites": [["La", "4c", 0.0348, 0.25, 0.0988], ["La", "8d", 0.1964, 0.0512, 0.6935], ["Pd", "4c", 0.4336, 0.25, 0.9713], ["N", "4a", 0, 0, 0]], "relaxed_in": "r²SCAN", "starting_structure": "a guess, made by putting other elements into another crystal's structure, and relaxing or resizing it with learned potentials"}, "values": {"filled_shells": {"La 5d": {"electrons_per_atom": 1.9, "centre_eV": -1.85, "lower_mark_eV": -3.7, "upper_mark_eV": -0.2}, "La 4f": {"electrons_per_atom": 0.2, "centre_eV": -2.12, "lower_mark_eV": -3.5, "upper_mark_eV": -0.2}, "Pd 4d": {"electrons_per_atom": 9.2, "centre_eV": -3.35, "lower_mark_eV": -3.6, "upper_mark_eV": -3.0}, "N 2p": {"electrons_per_atom": 3.9, "centre_eV": -2.88, "lower_mark_eV": -3.8, "upper_mark_eV": -2.1}}, "states_at_the_fermi_level_per_eV_per_atom": 0.86, "mean_states_per_eV_per_atom_in_ranges_from_the_fermi_level": {"−1.5 to 0 eV": 0.53, "−0.3 to 0 eV": 0.89, "0 to 0.3 eV": 0.74, "0 to 1.5 eV": 0.93}, "shares_at_the_fermi_level_percent": {"La 5d": 73, "La 4f": 5, "Pd 4d": 4, "N 2p": 2, "the rest": 15}, "states_at_the_fermi_level_per_eV_per_atom_of_its_element": {"La 5d": 1.05, "La 4f": 0.078, "Pd 4d": 0.19, "N 2p": 0.07}}, "ground_state": {"method": "r²SCAN", "program": "our DFT code", "energy_above_hull_meV_per_atom": 0, "magnetic_order": "none"}, "notes_on_the_results": {"notes": ["Within 1.5 eV of the Fermi level the density of states, per eV and atom and averaged over about 0.1 eV, is highest (1.30) at +0.90 eV. Within 1.5 eV of the Fermi level it is lowest (0.009) at the lower end of that range."]}, "run_times": {"this_property": ["Our DFT code, r²SCAN single point with density of states (20 atoms, 100 k-points, 630-point k-mesh for the density of states): 88 s on 16 vCPUs (AMD EPYC)."]}}